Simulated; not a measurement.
{"material": "amorphous La₃₇Si₃₄Al₁₉Ta₁₀ oxide", "family": "silicate, aluminate and oxynitride glasses", "design": {"Al": 19, "Mg": 0, "Sr": 0, "La": 37, "Y": 0, "Sc": 0, "Ta": 10, "Ti": 0, "nitrogen": 0}, "nominal_atomic_percent": {"La": 13.36, "Si": 12.27, "Al": 6.86, "Ta": 3.61, "O": 63.9}, "method": "One small cell of this glass, which a learned potential quenched from the melt. r²SCAN in the DFT code relaxed the atoms without spin, in a cell whose volume the potential had set, and HSE06 was run on the result. A gap lies between a cell's highest filled and lowest empty levels at Γ, so tail and defect states count. The formation energy is from the elements' crystals and O₂ and N₂ molecules, with no correction. The quench is many orders of magnitude faster than any real melt's, and the glass has no hydrogen or pores, so a deposited film may be denser or lighter. This composition may crystallise or unmix when it is really melted.", "check_against_measurements": "None of these values has been checked against measurements.", "atoms_in_the_cell": {"Al": 5, "La": 10, "O": 50, "Si": 10, "Ta": 3}, "shows_crystalline_order": false, "formation_energy_ev_per_atom": -3.285, "r2scan_gap_ev": 4.306, "hse06_gap_ev": 5.494, "relaxation": {"converged": true, "steps": 7, "energy_change_ev": -0.132, "largest_force_left_ev_per_angstrom": 0.015}, "structure_from_the_learned_potential": {"cubic_cell_side_angstrom": 10.38, "positions_angstrom": {"Al": [[2.119, 4.474, 6.788], [4.688, 0.641, 0.185], [6.363, 7.537, 8.853], [4.815, 6.518, 3.704], [2.725, 7.742, 6.129]], "La": [[7.097, 7.866, 1.594], [6.657, 3.262, 1.802], [2.428, 0.179, 8.033], [10.34, 0.179, 0.915], [9.331, 2.668, 8.112], [5.295, 9.533, 5.318], [6.611, 2.82, 5.537], [0.859, 6.835, 2.825], [10.278, 2.952, 4.236], [9.804, 6.295, 6.701]], "O": [[7.384, 5.395, 0.553], [1.686, 8.264, 4.661], [5.085, 1.513, 4.346], [0.504, 0.334, 4.639], [3.659, 1.7, 9.556], [8.542, 9.74, 2.092], [4.945, 3.923, 10.044], [1.645, 4.758, 3.609], [2.831, 3.92, 8.297], [0.414, 3.954, 6.56], [6.635, 6.489, 3.621], [9.436, 7.147, 1.402], [8.22, 0.313, 7.81], [2.428, 3.632, 0.531], [4.241, 7.295, 5.157], [0.408, 0.854, 7.286], [1.037, 9.308, 9.666], [3.228, 9.541, 6.234], [8.073, 4.201, 3.488], [6.219, 9.608, 3.059], [1.072, 9.286, 2.448], [4.41, 4.815, 3.488], [3.105, 0.015, 3.581], [2.521, 7.286, 0.256], [5.285, 7.651, 10.26], [4.757, 1.451, 1.749], [4.303, 7.437, 2.243], [7.97, 7.576, 9.621], [0.461, 2.214, 9.881], [2.505, 8.022, 8.031], [9.34, 6.436, 4.21], [2.932, 2.584, 3.259], [7.71, 1.63, 3.118], [6.844, 3.242, 7.719], [5.784, 0.852, 6.952], [7.624, 2.939, 10.202], [0.339, 6.774, 9.145], [7.702, 5.217, 5.804], [0.414, 2.379, 2.007], [8.831, 1.987, 5.798], [9.816, 8.608, 6.572], [1.863, 6.18, 6.41], [8.024, 9.984, 4.814], [8.693, 5.008, 8.638], [3.156, 3.751, 5.58], [6.267, 8.849, 7.71], [6.055, 5.943, 8.274], [3.737, 9.593, 0.5], [10.378, 4.686, 0.679], [6.147, 0.294, 9.647]], "Si": [[3.058, 4.037, 3.998], [7.631, 0.032, 3.268], [3.942, 8.005, 0.742], [3.445, 3.344, 9.653], [0.832, 3.271, 0.701], [7.918, 5.633, 4.266], [6.612, 0.053, 8.097], [1.595, 7.808, 9.342], [1.622, 9.726, 3.921], [3.98, 1.353, 3.199]], "Ta": [[6.679, 4.392, 9.161], [9.475, 10.365, 6.18], [9.173, 6.068, 10.238]]}}, "structure_relaxed_by_dft": {"cubic_cell_side_angstrom": 10.38, "positions_angstrom": {"Al": [[2.124, 4.511, 6.775], [4.662, 0.644, 0.181], [6.392, 7.559, 8.867], [4.81, 6.509, 3.706], [2.72, 7.758, 6.122]], "La": [[7.109, 7.839, 1.631], [6.686, 3.23, 1.779], [2.372, 0.153, 8.069], [10.27, 0.152, 0.883], [9.365, 2.729, 8.105], [5.298, 9.527, 5.351], [6.586, 2.83, 5.533], [0.878, 6.849, 2.85], [10.254, 2.938, 4.229], [9.797, 6.308, 6.721]], "O": [[7.403, 5.401, 0.554], [1.677, 8.3, 4.646], [5.09, 1.484, 4.34], [0.478, 0.363, 4.602], [3.644, 1.699, 9.538], [8.545, 9.687, 2.14], [4.947, 3.909, 10.02], [1.643, 4.754, 3.592], [2.814, 3.935, 8.294], [0.407, 4.008, 6.563], [6.635, 6.474, 3.629], [9.471, 7.112, 1.405], [8.241, 0.324, 7.852], [2.41, 3.621, 0.517], [4.226, 7.295, 5.143], [0.415, 0.933, 7.218], [1.009, 9.261, 9.685], [3.24, 9.541, 6.278], [8.039, 4.18, 3.527], [6.228, 9.586, 3.079], [1.059, 9.291, 2.42], [4.411, 4.809, 3.462], [3.08, 0.023, 3.574], [2.544, 7.274, 0.271], [5.328, 7.681, 10.286], [4.751, 1.445, 1.749], [4.323, 7.436, 2.238], [8.003, 7.582, 9.631], [0.495, 2.134, 9.846], [2.516, 8.012, 8.056], [9.339, 6.405, 4.213], [2.94, 2.585, 3.267], [7.732, 1.605, 3.106], [6.847, 3.247, 7.733], [5.831, 0.872, 6.939], [7.647, 2.955, 10.209], [0.368, 6.724, 9.159], [7.686, 5.244, 5.834], [0.404, 2.339, 1.976], [8.802, 2.051, 5.804], [9.881, 8.676, 6.6], [1.837, 6.209, 6.374], [8.034, 10.006, 4.845], [8.668, 5.028, 8.617], [3.167, 3.796, 5.564], [6.291, 8.875, 7.723], [6.073, 5.961, 8.31], [3.735, 9.584, 0.487], [10.319, 4.584, 0.585], [6.128, 0.323, 9.64]], "Si": [[3.058, 4.048, 3.977], [7.632, 0.011, 3.291], [3.959, 8.001, 0.74], [3.435, 3.342, 9.644], [0.829, 3.206, 0.662], [7.91, 5.62, 4.292], [6.623, 0.078, 8.106], [1.602, 7.777, 9.36], [1.588, 9.749, 3.889], [3.975, 1.344, 3.199]], "Ta": [[6.667, 4.393, 9.144], [9.46, 0.015, 6.21], [9.174, 6.046, 10.247]]}}, "run_times": ["a learned potential's quench at 7 K/ps in LAMMPS, 4 melts to a run, 4 runs (399 to 402 atoms): 2,248 to 4,025 s each on 4 vCPUs (AMD EPYC).", "a learned potential's quench of 6 small cells in LAMMPS (83 atoms): 232 s on 4 vCPUs (AMD EPYC).", "r²SCAN relaxation, 6 runs (78 to 83 atoms): 27 to 136 s each on 16 vCPUs (AMD EPYC, Intel Xeon).", "r²SCAN single point, 6 runs (78 to 83 atoms): 7 to 18 s each on 16 vCPUs (AMD EPYC, Intel Xeon).", "HSE06 single point, 6 runs (78 to 83 atoms): 13 to 80 s each on 16 vCPUs (AMD EPYC, Intel Xeon)."]}